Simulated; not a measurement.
{"series": "Paramagnetic pairs with Sn on a site of Hf in monoclinic HfO₂, at the charge +2", "what_changes": "its partner (a small v is a vacancy)", "about": "These values are gathered from the members' own records, and the series may have further members that aren't given here. A pair of members is compared in the methods that have both. The methods disagree on it if two put it in opposite orders, each by more than any stated margin, and it's otherwise too close to tell if one is within that margin. Signs are counted likewise. A percentage is null where the mean size is within the margin. Agreement between methods doesn't show that they're right.", "quantities": [{"quantity": "the principal hyperfine coupling of ¹⁷⁷Hf, for the shell and along the axis where it's largest in HSE06, in MHz", "methods_and_checks": ["These are calculated by DFT in VASP, in HSE06, a dielectric-dependent PBE0, r²SCAN and PBEsol, all at HSE06's static structure, with no spin–orbit coupling. Even in the hybrids, a small isotropic part can be off by tens of per cent or more for that reason, as each record's tests on radicals show. Each cell has one k-point. For the same spin density a coupling goes as 1/S. Against measured couplings, HSE06's median error in size was 7% for nuclei other than transition-metal guests' own, which passed our check, and 39% for those, which missed it: d³ and d⁵ ions were too small, and the d⁷ and d⁸ ions of Co, Ni and Cu too large."], "members": [{"member": "Cu_i, S = 1/2", "note": "the PAW file's error in its metal's a is large", "HSE06": -6.02, "DD-PBE0": -5.99, "r²SCAN": -6.47, "PBEsol": -5.83}, {"member": "N_O, S = 1/2", "note": "on site 2 of O's 2 kinds (3 Hf at a mean 2.08 Å in the crystal)", "HSE06": 31.0, "DD-PBE0": 31.5, "r²SCAN": 31.8, "PBEsol": 34.6}, {"member": "N_i, S = 1/2", "HSE06": 25.3, "DD-PBE0": 25.9, "r²SCAN": 27.3, "PBEsol": 32.4}, {"member": "Sc_Hf, S = 3/2", "note": "another state is close", "HSE06": -7.28, "DD-PBE0": -7.14, "r²SCAN": -7.37, "PBEsol": -6.03}], "agreement": {"margin": 1.0, "all methods": {"on_each_member's_sign": {"agree": 4, "disagree": 0}, "on_each_pair's_order": {"agree": 5, "disagree": 0, "too_close_to_tell": 1}}, "DD-PBE0 against HSE06": {"on_each_member's_sign": {"agree": 4, "disagree": 0}, "on_each_pair's_order": {"agree": 6, "disagree": 0}, "mean_difference": 0.317, "mean_absolute_difference_as_percent_of_the_mean_size": 1.8, "mean_absolute_difference_in_changes_between_members_as_percent_of_their_mean_size": 1.4}, "r²SCAN against HSE06": {"on_each_member's_sign": {"agree": 4, "disagree": 0}, "on_each_pair's_order": {"agree": 5, "disagree": 0, "too_close_to_tell": 1}, "mean_difference": 0.565, "mean_absolute_difference_as_percent_of_the_mean_size": 4.8, "mean_absolute_difference_in_changes_between_members_as_percent_of_their_mean_size": 5.6}, "PBEsol against HSE06": {"on_each_member's_sign": {"agree": 4, "disagree": 0}, "on_each_pair's_order": {"agree": 5, "disagree": 0, "too_close_to_tell": 1}, "mean_difference": 3.03, "mean_absolute_difference_as_percent_of_the_mean_size": 17.4, "mean_absolute_difference_in_changes_between_members_as_percent_of_their_mean_size": 15.8}}}, {"quantity": "the principal hyperfine coupling of ¹⁷O, for the shell and along the axis where it's largest in HSE06, in MHz", "methods_and_checks": ["These are calculated by DFT in VASP, in HSE06, a dielectric-dependent PBE0, r²SCAN and PBEsol, all at HSE06's static structure, with no spin–orbit coupling. Even in the hybrids, a small isotropic part can be off by tens of per cent or more for that reason, as each record's tests on radicals show. Each cell has one k-point. For the same spin density a coupling goes as 1/S. Against measured couplings, HSE06's median error in size was 7% for nuclei other than transition-metal guests' own, which passed our check, and 39% for those, which missed it: d³ and d⁵ ions were too small, and the d⁷ and d⁸ ions of Co, Ni and Cu too large."], "members": [{"member": "Cu_i, S = 1/2", "note": "the PAW file's error in its metal's a is large", "HSE06": -72.2, "DD-PBE0": -72.4, "r²SCAN": -80.4, "PBEsol": -71.7}, {"member": "N_O, S = 1/2", "note": "on site 2 of O's 2 kinds (3 Hf at a mean 2.08 Å in the crystal)", "HSE06": -55.2, "DD-PBE0": -54.7, "r²SCAN": -64.8, "PBEsol": -50.9}, {"member": "N_i, S = 1/2", "HSE06": -75.2, "DD-PBE0": -73.9, "r²SCAN": -82.2, "PBEsol": -63.7}, {"member": "Sc_Hf, S = 3/2", "note": "another state is close", "HSE06": -97.1, "DD-PBE0": -94.9, "r²SCAN": -102.0, "PBEsol": -62.6}], "agreement": {"margin": 1.0, "all methods": {"on_each_member's_sign": {"agree": 4, "disagree": 0}, "on_each_pair's_order": {"agree": 3, "disagree": 3}}, "DD-PBE0 against HSE06": {"on_each_member's_sign": {"agree": 4, "disagree": 0}, "on_each_pair's_order": {"agree": 6, "disagree": 0}, "mean_difference": 0.95, "mean_absolute_difference_as_percent_of_the_mean_size": 1.4, "mean_absolute_difference_in_changes_between_members_as_percent_of_their_mean_size": 6.2}, "r²SCAN against HSE06": {"on_each_member's_sign": {"agree": 4, "disagree": 0}, "on_each_pair's_order": {"agree": 6, "disagree": 0}, "mean_difference": -7.43, "mean_absolute_difference_as_percent_of_the_mean_size": 9.9, "mean_absolute_difference_in_changes_between_members_as_percent_of_their_mean_size": 11.9}, "PBEsol against HSE06": {"on_each_member's_sign": {"agree": 4, "disagree": 0}, "on_each_pair's_order": {"agree": 3, "disagree": 3}, "mean_difference": 12.7, "mean_absolute_difference_as_percent_of_the_mean_size": 17.0, "mean_absolute_difference_in_changes_between_members_as_percent_of_their_mean_size": 84.8}}}]}